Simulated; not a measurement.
{"material": "Cc Ga₂Se₃(010) on Pm-3m SrTiO₃(110)", "family": "junctions of semiconductors and insulators", "design": {"substrate": "SrTiO3", "film": "Ga2Se3", "fit": 1}, "method": "One abrupt interface between two stoichiometric slabs in vacuum, at 0 K, with the film strained to the substrate. Indices are on the axes of each space group's standard setting. Each crystal was relaxed beforehand in r²SCAN+rVV10 in VASP. The learned potential PET-MAD ranked its faces and endings, and with D3 chose the arrangement, and but for magnetic metals and some other magnets set the film's thinning and inner displacements and each slab's far face, which DFT holds as they are. r²SCAN+rVV10 in our DFT code (PAW, 480 eV, dipole correction) relaxed up to 6 Å on each side of the interface, and the same atoms of each slab alone, for up to three pairs of endings. The values are those of the pair with the highest work of separation less the cost of its two cuts, which is the potential's less what the bare slabs gain in DFT. Band edges are those of the unstrained bulk crystals in HSE06, plus any spin–orbit shift from r²SCAN in VASP, lined up by the atoms' potentials in each slab's middle, and followed to the interface along any field there.", "check_against_measurements": {"summary": "The valence offsets were compared with published measurements on 103 pairs, whatever face was measured, and the conduction offsets on 40, many of them derived from measured gaps. They were 0.91 and 0.93 eV off (root mean square). Half of the valence offsets were within 0.38 eV, but 19 missed by over 1 eV, and the worst by 3.9 eV. Sorted afterwards, those with a face that is said to be made neutral by a partly filled plane, or with a warning of a field, did no better than predicting no change, and those with a gap of over 6 eV were about 1.2 eV off. The work and the dipole are unchecked. About a fifth of the library was added after this comparison: most of its magnets, ordered alloys and semimetals, every crystal of over 24 atoms, and those with Pr, Nd or a noble gas.", "properties": {"valence offset": {"bar": "missed, with a mean error in a change of 0.92 eV, against a bar of 0.35 and 1.76 for predicting no change", "least_change_taken_as_resolved": "0.95 eV"}, "conduction offset": {"bar": "missed, with a mean error in a change of 0.70 eV, against a bar of 0.35 and 1.42 for predicting no change", "least_change_taken_as_resolved": "0.95 eV"}}}, "known_limit": "Our DFT code often warns that a k-mesh, which is shifted off Γ, lacks the crystal's symmetry. For 107 bulk crystals with that warning, the HSE06 gaps were within 0.1 eV of VASP's. Its effect on the slabs is untested.", "warnings": ["Nothing tests how far the two crystals would react in time, or whether this interface could be grown. Other faces, endings or oxygen contents can give very different values."], "caution": "Some of these results are doubtful; see the notes after them.", "substrate": {"formula": "SrTiO3", "space_group": "Pm-3m", "lattice_lengths_A": [3.902, 3.902, 3.902], "face": "(110)", "cells_in_the_ending": 1, "outer_planes_before_relaxing": "O, SrTiO at 1.4 Å, O₂ at 2.8 Å (the cut goes through a plane of O₂, and leaves it partly filled, with O)", "on_the_relaxed_bare_face": "each element's outermost atom lies at a depth of 0.0 Å for O, 1.0 Å for Ti and 1.0 Å for Sr", "hse06_gap_eV": 3.34, "r2scan_rvv10_gap_without_spin_orbit_coupling_eV": 2.27, "spin_orbit_coupling_included": true, "bare_ionisation_energy_eV": 7.16, "bare_electron_affinity_eV": 3.83}, "film": {"formula": "Ga2Se3", "space_group": "Cc", "lattice_lengths_A": [6.68, 11.665, 6.658], "face": "(010)", "cells_in_the_ending": 1, "outer_planes_before_relaxing": "GaSe₂, Ga₂Se₂ at 2.0 Å", "on_the_relaxed_bare_face": "each element's outermost atom lies at a depth of 0.0 Å for Se and 0.6 Å for Ga", "note": "The lattice lengths are the unstrained crystal's, and the bare levels the strained film's.", "hse06_gap_eV": 2.06, "r2scan_rvv10_gap_without_spin_orbit_coupling_eV": 1.6, "spin_orbit_coupling_included": true, "bare_ionisation_energy_eV": 5.82, "bare_electron_affinity_eV": 3.77}, "fit": "1 cell of Ga₂Se₃(010) on 2 of SrTiO₃(110), with [001] along [1-11], in 43.1 Å² and 110 atoms; the film is strained by +1.8% and +0.4% in the plane and −0.6% along its normal", "values": {"valence_offset_eV": 2.38, "conduction_offset_eV": 1.1, "work_of_separation_J_per_m2": 1.02, "shortest_distance_across_A": 1.88, "interface_dipole_eV": 1.04, "alignment": "staggered (type II), with the lower conduction edge in SrTiO₃ and the higher valence edge in Ga₂Se₃"}, "standard_errors": {}, "definitions": {"valence_offset_eV": "The film's valence edge less the substrate's.", "conduction_offset_eV": "The film's conduction edge less the substrate's.", "work_of_separation_J_per_m2": "The energy to part the interface into two relaxed slabs, with the film still strained.", "shortest_distance_across_A": "The shortest distance between an atom of the substrate and one of the film.", "interface_dipole_eV": "How far joining raises the film's levels against the substrate's, from where a common vacuum level puts them."}, "search": ["the learned potential PET-MAD, with D3's dispersion, relaxed 32 placings, and has a work of separation of 1.03 J/m² for this one", "SrTiO₃ ends, before relaxing and in one cell of its face, in O, SrTiO at 1.4 Å, O₂ at 2.8 Å (the cut goes through a plane of O₂, and leaves it partly filled, with O)", "Ga₂Se₃ ends, before relaxing and in one cell of its face, in GaSe₂, Ga₂Se₂ at 2.0 Å"], "other_endings": [], "bonding": "shortest distance across 1.88 Å (Ga–O, the film's atom first); contacts within 1.17 times their covalent radii and 0.7 Å of both atoms' shortest: Ga–O 2.3 per nm² at 1.88 Å, Se–Sr 4.6 per nm² at 3.15–3.20 Å", "structure": {"cell_A": [[3.902, 5.518, 0.0], [-3.902, 5.518, 0.0], [0.0, 0.0, 56.0]], "symbols": "O Sr Ti O O O Sr Ti O O O Sr Ti O O O Sr Ti O O O Sr Ti O O O Sr Ti O O O Sr Ti O O O Sr Ti O O O Sr Ti O O O Sr Ti O O O Sr Ti O O O Sr Ti O O O Sr Ti O O O Sr Ti O O Se Se Ga Se Ga Ga Se Ga Se Se Se Se Ga Se Ga Ga Se Ga Se Se Se Se Ga Se Ga Ga Se Ga Se Se Se Se Ga Se Ga Ga Se Ga Se Se", "substrate_atoms": 70, "positions_from_the_learned_potential_A": [[1.95, 4.44, 7.08], [0.0, 0.07, 8.16], [1.95, 3.03, 8.11], [0.0, 2.6, 7.99], [-1.95, 6.72, 9.4], [1.95, 3.96, 9.66], [0.0, 2.79, 10.93], [-1.95, 5.58, 10.89], [0.0, 11.02, 10.9], [1.95, 4.14, 12.28], [-1.95, 6.9, 12.28], [0.0, 0.0, 13.66], [1.95, 2.76, 13.66], [-0.0, 2.76, 13.66], [-1.95, 6.9, 15.04], [1.95, 4.14, 15.04], [-0.0, 2.76, 16.42], [-1.95, 5.52, 16.42], [0.0, 0.0, 16.42], [1.95, 4.14, 17.8], [-1.95, 6.9, 17.8], [0.0, 0.0, 19.18], [1.95, 2.76, 19.18], [-0.0, 2.76, 19.18], [-1.95, 6.95, 20.66], [1.95, 4.2, 20.47], [-0.0, 2.77, 21.85], [-1.97, 5.56, 21.97], [0.0, 11.0, 21.94], [1.94, 3.85, 23.05], [-1.95, 6.52, 23.57], [0.01, 10.95, 24.85], [1.94, 2.88, 24.6], [-0.0, 2.59, 24.54], [1.95, 4.22, 25.7], [-1.95, 4.44, 7.08], [0.0, 5.59, 8.16], [-1.95, 3.03, 8.11], [0.0, 8.12, 7.99], [1.95, 6.72, 9.4], [-1.95, 3.96, 9.66], [0.0, 8.31, 10.93], [1.95, 5.58, 10.89], [0.0, 5.5, 10.9], [-1.95, 4.14, 12.28], [1.95, 6.9, 12.28], [-0.0, 5.52, 13.66], [1.95, 8.28, 13.66], [-0.0, 8.28, 13.66], [1.95, 6.9, 15.04], [-1.95, 4.14, 15.04], [-0.0, 8.28, 16.42], [1.95, 5.52, 16.42], [-0.0, 5.52, 16.42], [-1.95, 4.14, 17.8], [1.95, 6.9, 17.8], [-0.0, 5.52, 19.18], [1.95, 8.28, 19.18], [-0.0, 8.28, 19.18], [1.96, 6.94, 20.66], [-1.95, 4.17, 20.5], [-0.01, 8.3, 21.85], [1.93, 5.5, 21.95], [0.01, 5.49, 21.93], [-1.94, 3.89, 23.13], [1.95, 6.54, 23.59], [-0.02, 5.41, 24.83], [1.94, 8.26, 24.48], [0.01, 8.12, 24.51], [-1.97, 3.95, 25.96], [-2.11, 4.41, 48.92], [1.96, 4.5, 48.76], [-0.13, 5.4, 48.3], [-0.1, 1.64, 46.96], [1.84, 3.1, 46.85], [-2.05, 3.19, 46.87], [-0.09, 7.18, 46.68], [0.06, 0.23, 44.95], [-1.92, 4.43, 44.87], [1.8, 4.52, 44.85], [-0.15, 1.75, 43.02], [0.06, 7.21, 43.0], [2.0, 2.97, 42.95], [-2.04, 4.38, 41.15], [-0.1, 5.88, 41.08], [-0.09, 0.36, 41.0], [1.86, 4.38, 40.93], [-1.9, 2.97, 39.13], [0.06, 1.69, 39.08], [-0.15, 7.27, 39.06], [-2.1, 4.51, 37.22], [2.01, 4.45, 37.2], [0.05, 5.73, 37.16], [-0.09, 1.62, 35.35], [1.86, 3.12, 35.28], [-2.05, 3.12, 35.21], [-0.09, 7.14, 35.13], [0.05, 0.21, 33.33], [-1.89, 4.45, 33.28], [1.8, 4.51, 33.26], [-0.15, 1.76, 31.43], [0.05, 7.2, 31.46], [2.01, 2.98, 31.34], [-2.0, 4.41, 29.57], [-0.07, 5.96, 29.47], [-0.09, 0.32, 29.45], [1.85, 4.38, 29.33], [-2.02, 3.01, 27.58], [0.02, 1.71, 27.54], [-0.13, 7.21, 27.46]], "relaxed_positions_A": [[1.95, 4.44, 7.08], [0.0, 0.07, 8.16], [1.95, 3.03, 8.11], [0.0, 2.6, 7.99], [-1.95, 6.72, 9.4], [1.95, 3.96, 9.66], [0.0, 2.79, 10.93], [-1.95, 5.58, 10.89], [0.0, 11.02, 10.9], [1.95, 4.14, 12.28], [-1.95, 6.9, 12.28], [0.0, 0.0, 13.66], [1.95, 2.76, 13.66], [0.0, 2.76, 13.66], [-1.95, 6.9, 15.04], [1.95, 4.14, 15.04], [0.0, 2.76, 16.42], [-1.95, 5.52, 16.42], [0.0, 0.0, 16.42], [1.95, 4.14, 17.8], [-1.95, 6.9, 17.8], [0.0, 0.0, 19.18], [1.95, 2.76, 19.18], [0.0, 2.76, 19.18], [-1.95, 6.95, 20.65], [1.95, 4.19, 20.46], [0.0, 2.77, 21.85], [-1.96, 5.56, 21.97], [0.0, 11.0, 21.92], [1.94, 3.86, 23.04], [-1.95, 6.53, 23.56], [0.02, 10.96, 24.87], [1.96, 2.89, 24.59], [-0.0, 2.61, 24.52], [1.96, 4.24, 25.68], [-1.95, 4.44, 7.08], [0.0, 5.59, 8.16], [-1.95, 3.03, 8.11], [0.0, 8.12, 7.99], [1.95, 6.72, 9.4], [-1.95, 3.96, 9.66], [0.0, 8.31, 10.93], [1.95, 5.58, 10.89], [0.0, 5.5, 10.9], [-1.95, 4.14, 12.28], [1.95, 6.9, 12.28], [0.0, 5.52, 13.66], [1.95, 8.28, 13.66], [0.0, 8.28, 13.66], [1.95, 6.9, 15.04], [-1.95, 4.14, 15.04], [0.0, 8.28, 16.42], [1.95, 5.52, 16.42], [0.0, 5.52, 16.42], [-1.95, 4.14, 17.8], [1.95, 6.9, 17.8], [0.0, 5.52, 19.18], [1.95, 8.28, 19.18], [0.0, 8.28, 19.18], [1.95, 6.94, 20.65], [-1.95, 4.17, 20.49], [-0.0, 8.29, 21.85], [1.94, 5.5, 21.95], [0.01, 5.49, 21.91], [-1.93, 3.89, 23.13], [1.96, 6.54, 23.58], [-0.02, 5.41, 24.84], [1.95, 8.27, 24.49], [0.01, 8.14, 24.48], [-1.97, 3.97, 25.95], [-2.12, 4.4, 48.91], [1.95, 4.5, 48.75], [-0.14, 5.39, 48.29], [-0.11, 1.63, 46.95], [1.83, 3.1, 46.84], [-2.06, 3.19, 46.86], [-0.1, 7.18, 46.68], [0.04, 0.22, 44.94], [-1.93, 4.42, 44.86], [1.79, 4.51, 44.84], [-0.16, 1.74, 43.02], [0.05, 7.21, 43.0], [1.99, 2.97, 42.95], [-2.05, 4.37, 41.14], [-0.11, 5.87, 41.07], [-0.11, 0.35, 41.0], [1.85, 4.37, 40.93], [-1.91, 2.96, 39.12], [0.05, 1.69, 39.07], [-0.16, 7.27, 39.05], [-2.11, 4.5, 37.22], [2.0, 4.45, 37.2], [0.04, 5.73, 37.15], [-0.1, 1.61, 35.34], [1.84, 3.12, 35.27], [-2.06, 3.11, 35.2], [-0.1, 7.13, 35.13], [0.04, 0.21, 33.32], [-1.9, 4.44, 33.27], [1.79, 4.51, 33.25], [-0.16, 1.75, 31.42], [0.04, 7.2, 31.44], [2.0, 2.98, 31.34], [-2.02, 4.4, 29.56], [-0.08, 5.95, 29.46], [-0.11, 0.32, 29.44], [1.84, 4.37, 29.32], [-2.04, 3.02, 27.58], [-0.01, 1.7, 27.52], [-0.13, 7.19, 27.43]], "largest_force_eV_per_A": 0.072}, "notes_on_the_results": {"warnings": ["SrTiO₃'s bare levels, and so the dipole, are those of its partly filled plane, and may be far from a real surface's. So may the line-up, where the crystals hardly bond."]}, "run_times": ["structure search with the learned potential PET-MAD and D3 (110 atoms): 190 s on 16 vCPUs (AMD EPYC).", "r²SCAN+rVV10 potentials and edges of a bulk crystal in our DFT code, 2 runs (5 to 10 atoms): 4 to 39 s each on 16 vCPUs (AMD EPYC).", "HSE06 band edges of a bulk crystal in our DFT code, 2 runs (5 to 10 atoms): 5 to 19 s each on 16 vCPUs (AMD EPYC, Intel Xeon).", "r²SCAN+rVV10 relaxation of a slab in our DFT code, 3 runs (40 to 110 atoms): 38 to 754 s each on 16 vCPUs (AMD EPYC).", "r²SCAN+rVV10 single point of a slab in our DFT code, 3 runs (40 to 110 atoms): 31 to 222 s each on 16 vCPUs (AMD EPYC)."]}